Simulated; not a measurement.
{"material": "I4/mmm Ba₂ZrS₄(001) on Pbam Pb₃O₄(100)", "family": "junctions of semiconductors and insulators", "design": {"substrate": "Pb3O4", "film": "Ba2ZrS4", "fit": 1}, "method": "One abrupt interface between two stoichiometric slabs in vacuum, at 0 K, with the film strained to the substrate. Indices are on the axes of each space group's standard setting. Each crystal was relaxed beforehand in r²SCAN+rVV10 in VASP. The learned potential PET-MAD ranked its faces and endings, and with D3 chose the arrangement, and but for magnetic metals and some other magnets set the film's thinning and inner displacements and each slab's far face, which DFT holds as they are. r²SCAN+rVV10 in our DFT code (PAW, 480 eV, dipole correction) relaxed up to 6 Å on each side of the interface, and the same atoms of each slab alone, for up to three pairs of endings. The values are those of the pair with the highest work of separation less the cost of its two cuts, which is the potential's less what the bare slabs gain in DFT. Band edges are those of the unstrained bulk crystals in HSE06, plus any spin–orbit shift from r²SCAN in VASP, lined up by the atoms' potentials in each slab's middle, and followed to the interface along any field there.", "check_against_measurements": {"summary": "The valence offsets were compared with published measurements on 103 pairs, whatever face was measured, and the conduction offsets on 40, many of them derived from measured gaps. They were 0.91 and 0.93 eV off (root mean square). Half of the valence offsets were within 0.38 eV, but 19 missed by over 1 eV, and the worst by 3.9 eV. Sorted afterwards, those with a face that is said to be made neutral by a partly filled plane, or with a warning of a field, did no better than predicting no change, and those with a gap of over 6 eV were about 1.2 eV off. The work and the dipole are unchecked. About a fifth of the library was added after this comparison: most of its magnets, ordered alloys and semimetals, every crystal of over 24 atoms, and those with Pr, Nd or a noble gas.", "properties": {"valence offset": {"bar": "missed, with a mean error in a change of 0.92 eV, against a bar of 0.35 and 1.76 for predicting no change", "least_change_taken_as_resolved": "0.95 eV"}, "conduction offset": {"bar": "missed, with a mean error in a change of 0.70 eV, against a bar of 0.35 and 1.42 for predicting no change", "least_change_taken_as_resolved": "0.95 eV"}}}, "known_limit": "Our DFT code often warns that a k-mesh, which is shifted off Γ, lacks the crystal's symmetry. For 107 bulk crystals with that warning, the HSE06 gaps were within 0.1 eV of VASP's. Its effect on the slabs is untested.", "warnings": ["Nothing tests how far the two crystals would react in time, or whether this interface could be grown. Other faces, endings or oxygen contents can give very different values."], "caution": "Some of these results are doubtful; see the notes after them.", "substrate": {"formula": "Pb3O4", "space_group": "Pbam", "lattice_lengths_A": [6.808, 9.883, 3.439], "face": "(100)", "cells_in_the_ending": 1, "outer_planes_before_relaxing": "O₂, Pb₃ at 1.1 Å, O₂ at 2.2 Å", "on_the_relaxed_bare_face": "each element's outermost atom lies at a depth of 0.0 Å for O and 0.9 Å for Pb", "hse06_gap_eV": 1.74, "r2scan_rvv10_gap_without_spin_orbit_coupling_eV": 1.23, "spin_orbit_coupling_included": true, "bare_ionisation_energy_eV": 6.44, "bare_electron_affinity_eV": 4.7}, "film": {"formula": "Ba2ZrS4", "space_group": "I4/mmm", "lattice_lengths_A": [4.958, 4.958, 15.764], "face": "(001)", "cells_in_the_ending": 1, "outer_planes_before_relaxing": "S, Ba at 0.3 Å, ZrS₂ at 2.6 Å", "on_the_relaxed_bare_face": "each element's outermost atom lies at a depth of 0.0 Å for S, 0.4 Å for Ba and 2.5 Å for Zr", "note": "The lattice lengths are the unstrained crystal's, and the bare levels the strained film's.", "hse06_gap_eV": 1.36, "r2scan_rvv10_gap_without_spin_orbit_coupling_eV": 0.9, "spin_orbit_coupling_included": true, "bare_ionisation_energy_eV": 4.98, "bare_electron_affinity_eV": 3.61}, "fit": "4 cells of Ba₂ZrS₄(001) on 3 of Pb₃O₄(100), with [100] along [010], in 102.0 Å² and 231 atoms; the film is strained by +4.0% and −0.3% in the plane and −0.7% along its normal", "values": {"valence_offset_eV": -0.11, "conduction_offset_eV": -0.49, "work_of_separation_J_per_m2": 0.41, "shortest_distance_across_A": 1.71, "interface_dipole_eV": -1.58, "alignment": "between types I and II, as the two valence edges are nearly level"}, "standard_errors": {}, "definitions": {"valence_offset_eV": "The film's valence edge less the substrate's.", "conduction_offset_eV": "The film's conduction edge less the substrate's.", "work_of_separation_J_per_m2": "The energy to part the interface into two relaxed slabs, with the film still strained.", "shortest_distance_across_A": "The shortest distance between an atom of the substrate and one of the film.", "interface_dipole_eV": "How far joining raises the film's levels against the substrate's, from where a common vacuum level puts them."}, "search": ["the learned potential PET-MAD, with D3's dispersion, relaxed 32 placings, and has a work of separation of 0.66 J/m² for this one", "Pb₃O₄ ends, before relaxing and in one cell of its face, in O₂, Pb₃ at 1.1 Å, O₂ at 2.2 Å", "Ba₂ZrS₄ ends, before relaxing and in one cell of its face, in S, Ba at 0.3 Å, ZrS₂ at 2.6 Å"], "other_endings": [], "bonding": "shortest distance across 1.71 Å (S–O, the film's atom first); contacts within 1.17 times their covalent radii and 0.7 Å of both atoms' shortest: S–O 1.0 per nm² at 1.71 Å, Ba–O 5.9 per nm² at 2.57–3.02 Å, S–Pb 1.0 per nm² at 2.76 Å, Ba–Pb 2.0 per nm² at 3.66 Å", "structure": {"cell_A": [[0.0, 9.883, 0.0], [-10.317, 0.0, 0.0], [0.0, 0.0, 60.48]], "symbols": "O O Pb Pb Pb O O O O Pb Pb Pb O O O O Pb Pb Pb O O O O Pb Pb Pb O O O O Pb Pb Pb O O O O Pb Pb Pb O O O O Pb Pb Pb O O O O Pb Pb Pb O O O O Pb Pb Pb O O O O Pb Pb Pb O O O O Pb Pb Pb O O O O Pb Pb Pb O O O O Pb Pb Pb O O O O Pb Pb Pb O O O O Pb Pb Pb O O O O Pb Pb Pb O O O O Pb Pb Pb O O O O Pb Pb Pb O O O O Pb Pb Pb O O O O Pb Pb Pb O O O O Pb Pb Pb O O S Ba Zr S S Ba S S Ba Zr S S Ba S S Ba Zr S S Ba S S Ba Zr S S Ba S S Ba Zr S S Ba S S Ba Zr S S Ba S S Ba Zr S S Ba S S Ba Zr S S Ba S S Ba Zr S S Ba S S Ba Zr S S Ba S S Ba Zr S S Ba S S Ba Zr S S Ba S", "substrate_atoms": 147, "positions_from_the_learned_potential_A": [[-5.15, 1.01, 7.68], [-6.88, 8.01, 7.71], [-5.16, 3.1, 8.73], [-6.88, 0.05, 8.6], [-5.16, 6.94, 8.69], [-6.88, 1.98, 9.73], [-5.16, 8.99, 9.77], [-5.16, 4.05, 10.97], [-6.88, 6.85, 11.06], [-5.16, 1.83, 12.06], [-6.88, 4.95, 12.09], [-5.16, 8.05, 12.09], [-6.88, 3.03, 13.09], [-5.16, 5.83, 13.19], [-5.16, 0.89, 14.38], [-6.88, 7.97, 14.47], [-5.16, 3.09, 15.43], [-6.88, 0.0, 15.48], [-5.16, 6.79, 15.54], [-6.88, 1.91, 16.49], [-5.16, 8.99, 16.59], [-5.16, 4.05, 17.78], [-6.88, 6.85, 17.88], [-5.16, 1.85, 18.83], [-6.88, 4.94, 18.89], [-5.16, 8.04, 18.94], [-6.88, 3.03, 19.9], [-5.16, 5.83, 20.0], [-5.16, 0.89, 21.18], [-6.88, 7.97, 21.28], [-5.16, 3.09, 22.24], [-6.88, 0.0, 22.29], [-5.16, 6.79, 22.34], [-6.88, 1.91, 23.3], [-5.16, 8.99, 23.4], [-5.16, 4.05, 24.59], [-6.88, 6.85, 24.68], [-5.16, 1.9, 25.72], [-6.89, 4.92, 25.69], [-5.16, 8.11, 25.62], [-6.95, 3.02, 26.74], [-5.16, 5.75, 26.82], [-5.16, 0.68, 27.95], [-6.83, 7.86, 28.06], [-5.17, 3.19, 29.61], [-6.89, 9.86, 28.99], [-5.16, 6.6, 28.9], [-6.96, 1.91, 30.07], [-5.16, 9.29, 30.54], [-1.71, 1.01, 7.68], [-3.44, 8.01, 7.71], [-1.72, 3.1, 8.73], [-3.44, 0.05, 8.6], [-1.72, 6.94, 8.69], [-3.44, 1.98, 9.73], [-1.72, 8.99, 9.77], [-1.72, 4.05, 10.97], [-3.44, 6.85, 11.06], [-1.72, 1.83, 12.06], [-3.44, 4.95, 12.09], [-1.72, 8.05, 12.09], [-3.44, 3.03, 13.09], [-1.72, 5.83, 13.19], [-1.72, 0.89, 14.38], [-3.44, 7.97, 14.47], [-1.72, 3.09, 15.43], [-3.44, 0.0, 15.48], [-1.72, 6.79, 15.54], [-3.44, 1.91, 16.49], [-1.72, 8.99, 16.59], [-1.72, 4.05, 17.78], [-3.44, 6.85, 17.88], [-1.72, 1.85, 18.83], [-3.44, 4.94, 18.89], [-1.72, 8.04, 18.94], [-3.44, 3.03, 19.9], [-1.72, 5.83, 20.0], [-1.72, 0.89, 21.18], [-3.44, 7.97, 21.28], [-1.72, 3.09, 22.24], [-3.44, 0.0, 22.29], [-1.72, 6.79, 22.34], [-3.44, 1.91, 23.3], [-1.72, 8.99, 23.4], [-1.72, 4.05, 24.59], [-3.44, 6.85, 24.68], [-1.72, 1.82, 25.55], [-3.43, 4.92, 25.69], [-1.72, 8.09, 25.62], [-3.36, 3.02, 26.74], [-1.71, 5.81, 26.87], [-1.67, 0.85, 27.95], [-3.49, 7.86, 28.05], [-1.69, 2.96, 28.85], [-3.44, 9.86, 28.98], [-1.76, 6.72, 28.99], [-3.37, 1.9, 30.06], [-1.93, 9.01, 30.2], [-8.59, 1.01, 7.68], [-10.32, 8.01, 7.71], [-8.6, 3.1, 8.73], [-10.31, 0.05, 8.6], [-8.6, 6.94, 8.69], [-10.31, 1.98, 9.73], [-8.6, 8.99, 9.77], [-8.6, 4.05, 10.97], [-0.0, 6.85, 11.06], [-8.59, 1.83, 12.06], [-10.32, 4.95, 12.09], [-8.6, 8.05, 12.09], [0.0, 3.03, 13.09], [-8.6, 5.83, 13.19], [-8.6, 0.89, 14.38], [0.0, 7.97, 14.47], [-8.6, 3.09, 15.43], [0.0, 0.0, 15.48], [-8.6, 6.79, 15.54], [0.0, 1.91, 16.49], [-8.6, 8.99, 16.59], [-8.6, 4.05, 17.78], [0.0, 6.85, 17.88], [-8.6, 1.85, 18.83], [0.0, 4.94, 18.89], [-8.6, 8.04, 18.94], [0.0, 3.03, 19.9], [-8.6, 5.83, 20.0], [-8.6, 0.89, 21.18], [0.0, 7.97, 21.28], [-8.6, 3.09, 22.24], [0.0, 0.0, 22.29], [-8.6, 6.79, 22.34], [0.0, 1.91, 23.3], [-8.6, 8.99, 23.4], [-8.6, 4.05, 24.59], [0.0, 6.85, 24.68], [-8.6, 1.82, 25.54], [-10.32, 4.93, 25.69], [-8.59, 8.09, 25.62], [-10.32, 3.0, 26.69], [-8.61, 5.81, 26.87], [-8.65, 0.86, 27.94], [-0.0, 7.88, 28.19], [-8.65, 2.95, 28.86], [-0.0, 9.76, 29.25], [-8.56, 6.72, 28.99], [-0.0, 1.73, 30.22], [-8.39, 9.01, 30.2], [-0.02, 3.83, 52.8], [-2.58, 1.36, 52.34], [-0.0, 3.83, 50.28], [-2.59, 3.83, 50.26], [-0.01, 1.36, 50.24], [-2.59, 1.36, 48.05], [-5.17, 8.77, 47.68], [-2.59, 1.36, 44.98], [-5.17, 8.77, 44.62], [-2.59, 1.36, 42.42], [-0.01, 1.36, 42.42], [-2.59, 3.83, 42.42], [-0.01, 3.83, 40.22], [-2.59, 1.36, 39.86], [-0.01, 3.83, 37.16], [-2.59, 1.36, 36.8], [-5.17, 8.79, 34.67], [-2.62, 8.79, 34.62], [-5.16, 1.33, 34.14], [-2.2, 1.15, 32.26], [-5.16, 8.16, 31.81], [-0.02, 8.77, 52.8], [-2.58, 6.3, 52.34], [-0.0, 8.77, 50.28], [-2.59, 8.77, 50.26], [-0.01, 6.3, 50.24], [-2.59, 6.3, 48.05], [-5.17, 3.83, 47.68], [-2.59, 6.3, 44.98], [-5.17, 3.83, 44.62], [-2.59, 6.3, 42.42], [-0.01, 6.3, 42.42], [-2.59, 8.77, 42.42], [-0.01, 8.77, 40.22], [-2.59, 6.3, 39.86], [-0.01, 8.78, 37.16], [-2.59, 6.3, 36.8], [-5.17, 3.79, 34.56], [-2.61, 3.77, 34.59], [-5.17, 6.34, 34.57], [-2.47, 6.28, 32.58], [-5.17, 4.29, 32.04], [-5.18, 3.83, 52.8], [-7.74, 1.36, 52.34], [-5.16, 3.83, 50.28], [-7.75, 3.83, 50.26], [-5.17, 1.36, 50.24], [-7.75, 1.36, 48.05], [-0.01, 8.77, 47.68], [-7.75, 1.36, 44.98], [-0.01, 8.77, 44.62], [-7.75, 1.36, 42.42], [-5.17, 1.36, 42.42], [-7.75, 3.83, 42.42], [-5.17, 3.83, 40.22], [-7.75, 1.36, 39.86], [-5.17, 3.83, 37.16], [-7.75, 1.36, 36.8], [-0.01, 8.73, 34.66], [-7.72, 8.8, 34.61], [-0.01, 1.35, 34.58], [-8.14, 1.17, 32.26], [-0.01, 8.4, 32.24], [-5.18, 8.77, 52.8], [-7.74, 6.3, 52.34], [-5.16, 8.77, 50.28], [-7.75, 8.77, 50.26], [-5.17, 6.3, 50.24], [-7.75, 6.3, 48.05], [-0.01, 3.83, 47.68], [-7.75, 6.3, 44.98], [-0.01, 3.83, 44.62], [-7.75, 6.3, 42.42], [-5.17, 6.3, 42.42], [-7.75, 8.77, 42.42], [-5.17, 8.77, 40.22], [-7.75, 6.3, 39.86], [-5.17, 8.78, 37.16], [-7.75, 6.3, 36.8], [-0.02, 3.83, 34.59], [-7.74, 3.77, 34.59], [-0.01, 6.28, 34.86], [-7.87, 6.28, 32.58], [-0.01, 4.18, 32.09]], "relaxed_positions_A": [[-5.15, 1.01, 7.68], [-6.88, 8.01, 7.71], [-5.16, 3.1, 8.73], [-6.88, 0.05, 8.6], [-5.16, 6.94, 8.69], [-6.88, 1.98, 9.73], [-5.16, 8.99, 9.77], [-5.16, 4.05, 10.97], [-6.88, 6.85, 11.06], [-5.16, 1.83, 12.06], [-6.88, 4.95, 12.09], [-5.16, 8.05, 12.09], [-6.88, 3.03, 13.09], [-5.16, 5.83, 13.19], [-5.16, 0.89, 14.38], [-6.88, 7.97, 14.47], [-5.16, 3.09, 15.43], [-6.88, 0.0, 15.48], [-5.16, 6.79, 15.54], [-6.88, 1.91, 16.49], [-5.16, 8.99, 16.59], [-5.16, 4.05, 17.78], [-6.88, 6.85, 17.88], [-5.16, 1.85, 18.83], [-6.88, 4.94, 18.89], [-5.16, 8.04, 18.94], [-6.88, 3.03, 19.9], [-5.16, 5.83, 20.0], [-5.16, 0.89, 21.18], [-6.88, 7.97, 21.28], [-5.16, 3.09, 22.24], [-6.88, 0.0, 22.29], [-5.16, 6.79, 22.34], [-6.88, 1.91, 23.3], [-5.16, 8.99, 23.4], [-5.16, 4.05, 24.59], [-6.88, 6.85, 24.68], [-5.16, 1.87, 25.76], [-6.89, 4.9, 25.71], [-5.16, 8.06, 25.66], [-6.95, 2.97, 26.78], [-5.16, 5.77, 26.84], [-5.16, 0.78, 28.0], [-6.83, 7.83, 28.06], [-5.16, 3.13, 29.55], [-6.89, 9.86, 29.0], [-5.16, 6.59, 28.92], [-6.98, 1.93, 30.1], [-5.16, 9.32, 30.6], [-1.71, 1.01, 7.68], [-3.44, 8.01, 7.71], [-1.72, 3.1, 8.73], [-3.44, 0.05, 8.6], [-1.72, 6.94, 8.69], [-3.44, 1.98, 9.73], [-1.72, 8.99, 9.77], [-1.72, 4.05, 10.97], [-3.44, 6.85, 11.06], [-1.72, 1.83, 12.06], [-3.44, 4.95, 12.09], [-1.72, 8.05, 12.09], [-3.44, 3.03, 13.09], [-1.72, 5.83, 13.19], [-1.72, 0.89, 14.38], [-3.44, 7.97, 14.47], [-1.72, 3.09, 15.43], [-3.44, 0.0, 15.48], [-1.72, 6.79, 15.54], [-3.44, 1.91, 16.49], [-1.72, 8.99, 16.59], [-1.72, 4.05, 17.78], [-3.44, 6.85, 17.88], [-1.72, 1.85, 18.83], [-3.44, 4.94, 18.89], [-1.72, 8.04, 18.94], [-3.44, 3.03, 19.9], [-1.72, 5.83, 20.0], [-1.72, 0.89, 21.18], [-3.44, 7.97, 21.28], [-1.72, 3.09, 22.24], [-3.44, 0.0, 22.29], [-1.72, 6.79, 22.34], [-3.44, 1.91, 23.3], [-1.72, 8.99, 23.4], [-1.72, 4.05, 24.59], [-3.44, 6.85, 24.68], [-1.72, 1.81, 25.59], [-3.43, 4.9, 25.71], [-1.72, 8.04, 25.66], [-3.37, 2.97, 26.78], [-1.71, 5.82, 26.88], [-1.65, 0.85, 27.97], [-3.49, 7.83, 28.05], [-1.67, 2.95, 28.88], [-3.43, 9.86, 28.99], [-1.77, 6.7, 29.01], [-3.34, 1.93, 30.1], [-1.93, 8.98, 30.22], [-8.59, 1.01, 7.68], [-10.32, 8.01, 7.71], [-8.6, 3.1, 8.73], [-10.31, 0.05, 8.6], [-8.6, 6.94, 8.69], [-10.31, 1.98, 9.73], [-8.6, 8.99, 9.77], [-8.6, 4.05, 10.97], [-0.0, 6.85, 11.06], [-8.59, 1.83, 12.06], [-10.32, 4.95, 12.09], [-8.6, 8.05, 12.09], [0.0, 3.03, 13.09], [-8.6, 5.83, 13.19], [-8.6, 0.89, 14.38], [0.0, 7.97, 14.47], [-8.6, 3.09, 15.43], [0.0, 0.0, 15.48], [-8.6, 6.79, 15.54], [0.0, 1.91, 16.49], [-8.6, 8.99, 16.59], [-8.6, 4.05, 17.78], [0.0, 6.85, 17.88], [-8.6, 1.85, 18.83], [0.0, 4.94, 18.89], [-8.6, 8.04, 18.94], [0.0, 3.03, 19.9], [-8.6, 5.83, 20.0], [-8.6, 0.89, 21.18], [0.0, 7.97, 21.28], [-8.6, 3.09, 22.24], [0.0, 0.0, 22.29], [-8.6, 6.79, 22.34], [0.0, 1.91, 23.3], [-8.6, 8.99, 23.4], [-8.6, 4.05, 24.59], [0.0, 6.85, 24.68], [-8.6, 1.81, 25.59], [-10.32, 4.91, 25.71], [-8.59, 8.04, 25.66], [-10.32, 2.94, 26.71], [-8.61, 5.82, 26.88], [-8.67, 0.85, 27.97], [-0.0, 7.82, 28.22], [-8.66, 2.95, 28.88], [-0.0, 9.75, 29.28], [-8.55, 6.7, 29.01], [-0.0, 1.74, 30.28], [-8.4, 8.98, 30.22], [-0.02, 3.86, 52.84], [-2.58, 1.4, 52.38], [0.0, 3.87, 50.32], [-2.59, 3.87, 50.29], [-0.0, 1.4, 50.27], [-2.59, 1.4, 48.08], [-5.17, 8.81, 47.72], [-2.59, 1.4, 45.02], [-5.17, 8.81, 44.66], [-2.59, 1.4, 42.46], [-0.01, 1.4, 42.46], [-2.59, 3.87, 42.46], [-0.01, 3.87, 40.26], [-2.59, 1.4, 39.9], [-0.01, 3.87, 37.2], [-2.59, 1.4, 36.84], [-5.17, 8.83, 34.71], [-2.61, 8.82, 34.67], [-5.17, 1.36, 34.18], [-2.2, 1.16, 32.26], [-5.16, 8.21, 31.89], [-0.02, 8.81, 52.84], [-2.58, 6.34, 52.38], [0.0, 8.81, 50.32], [-2.59, 8.81, 50.29], [-0.0, 6.34, 50.27], [-2.59, 6.34, 48.08], [-5.17, 3.87, 47.72], [-2.59, 6.34, 45.02], [-5.17, 3.87, 44.66], [-2.59, 6.34, 42.46], [-0.01, 6.34, 42.46], [-2.59, 8.81, 42.46], [-0.01, 8.81, 40.26], [-2.59, 6.34, 39.9], [-0.01, 8.81, 37.2], [-2.59, 6.34, 36.84], [-5.17, 3.83, 34.55], [-2.6, 3.82, 34.61], [-5.17, 6.37, 34.6], [-2.48, 6.35, 32.58], [-5.17, 4.31, 32.04], [-5.18, 3.86, 52.84], [-7.74, 1.4, 52.38], [-5.16, 3.87, 50.32], [-7.74, 3.87, 50.29], [-5.16, 1.4, 50.27], [-7.75, 1.4, 48.08], [-0.01, 8.81, 47.72], [-7.75, 1.4, 45.02], [-0.01, 8.81, 44.66], [-7.75, 1.4, 42.46], [-5.17, 1.4, 42.46], [-7.75, 3.87, 42.46], [-5.17, 3.87, 40.26], [-7.75, 1.4, 39.9], [-5.17, 3.87, 37.2], [-7.75, 1.4, 36.84], [-0.01, 8.77, 34.7], [-7.72, 8.82, 34.67], [-0.01, 1.38, 34.62], [-8.14, 1.17, 32.26], [-0.01, 8.45, 32.28], [-5.18, 8.81, 52.84], [-7.74, 6.34, 52.38], [-5.16, 8.81, 50.32], [-7.74, 8.81, 50.29], [-5.16, 6.34, 50.27], [-7.75, 6.34, 48.08], [-0.01, 3.87, 47.72], [-7.75, 6.34, 45.02], [-0.01, 3.87, 44.66], [-7.75, 6.34, 42.46], [-5.17, 6.34, 42.46], [-7.75, 8.81, 42.46], [-5.17, 8.81, 40.26], [-7.75, 6.34, 39.9], [-5.17, 8.81, 37.2], [-7.75, 6.34, 36.84], [-0.01, 3.87, 34.6], [-7.73, 3.82, 34.61], [-0.01, 6.32, 34.9], [-7.86, 6.35, 32.58], [-0.01, 4.21, 32.11]], "largest_force_eV_per_A": 0.074}, "notes_on_the_results": {"warnings": ["The slab of Ba₂ZrS₄ carries a field, by which its levels are put 0.13 eV lower at the interface than in its middle. The values are less sure for that.", "The joined cell has next to no gap in r²SCAN, so the offsets depend on how the states there are filled."]}, "run_times": ["structure search with the learned potential PET-MAD and D3 (231 atoms): 566 s on 16 vCPUs (AMD EPYC).", "r²SCAN+rVV10 potentials and edges of a bulk crystal in our DFT code, 2 runs (7 to 14 atoms): 7 to 8 s each on 16 vCPUs (AMD EPYC).", "HSE06 band edges of a bulk crystal in our DFT code, 2 runs (7 to 14 atoms): 10 to 11 s each on 16 vCPUs (AMD EPYC, Intel Xeon).", "r²SCAN+rVV10 relaxation of a slab in our DFT code, 3 runs (84 to 231 atoms): 62 to 859 s each on 16 vCPUs (AMD EPYC, Intel Xeon).", "r²SCAN+rVV10 single point of a slab in our DFT code, 3 runs (84 to 231 atoms): 43 to 255 s each on 16 vCPUs (AMD EPYC, Intel Xeon)."]}